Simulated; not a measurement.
{"property": "local vibrational modes of a defect", "host": "cubic BN", "formula": "BN", "defect": "O on a site of N paired with an interstitial H", "symbol": "O_N–H_i", "charge": "0", "space_group_of_the_host": "F-43m", "series": ["Local modes of an interstitial H paired with another defect, in cubic BN", "Local modes of O_N–H_i in cubic BN, by charge", "Local modes of O_N–H_i(0) across hosts"], "method": "Every value is calculated by DFT, and not measured, in the plane-wave PAW program VASP 6.6.1, and is in the meta-GGA r²SCAN unless it's under another method's name. The cell has 96 sites, on the lattice of r²SCAN in our DFT code, with one mean-value k-point, a cutoff of 500 eV and the PAW files B_GW, H_GW, N_GW_new and O_GW_new. Each run began with a rough one in PBEsol. The form and spin that it starts from were the lowest at this charge in HSE06, in a search of many sites, shapes and spins in our DFT code, on an earlier build, in which this charge is stable for some Fermi levels. That leaves out states whose carrier spreads into the host's bands. Such a search misses a lower form in about 4% of cases. r²SCAN relaxed that start, and moved each light atom (H#2 and O#1) by ±0.02 Å along three axes. The other force constants began as the perfect supercell's in r²SCAN, with guessed springs for new bonds. Those that a local mode needs were then calculated, by further moves along it, until at least 95% of it lay along calculated moves. That analysis is by our own code. To compare methods, the screened hybrid HSE06 and the GGAs PBEsol and RPBE were each set to relax the defect in that cell, and to move it there along the highest of those modes, up to three (only the highest of a degenerate set), allowing for a small change in their shape. All keep that one lattice. Each method's own would change its values. A stretch's anharmonic levels solve Schrödinger's equation on r²SCAN's curve along that mode alone. That leaves out its coupling to bends, rotation and the neighbours' own motion, which matters most for H between two atoms or in a strong hydrogen bond. There is no dispersion term, spin–orbit coupling, temperature or zero-point expansion of the lattice.", "lab_check": "For modes of H, r²SCAN passed a check against 43 measured lines, mostly stretches, in Si, Ge, III–V and II–VI compounds and oxides. Taking the anharmonic fundamental where one is given, it was 3.3% off on average and 12% at worst, and its changes between defects in one host were 15% off, with the right sign in all 61 that were over 3%. Ten of those stretches have only a harmonic value, which was 5% too high on average. With the same anharmonic shifts, HSE06 was about 4% off (mostly too high), PBEsol 6% (mostly too low) and RPBE 3%. For modes of heavier atoms, r²SCAN passed a check against 45 measured lines in semiconductors, with none in an oxide. It found no mode for one. Its harmonic values of the rest were 2.0% off on average and 9% at worst, and its changes between defects in one host were 8% off, with the right sign in 269 of the 270 that were over 3%. HSE06 was about 2% off, and PBEsol and RPBE 3 to 4% too low. Over both H and heavier atoms, 45 isotope shifts were 4.6% off. Most of the measured lines were read in abstracts, reviews and tables, and no mode in a gap of the host's bands was among them.", "known_error": "In 95 defects in oxides, nitrides and other crystals with wide gaps, a cell of about twice this size changed local modes by 0.5% on average and 2.6% at most, but for one that relaxed otherwise. A 2×2×2 k-mesh changed those of about 120 defects by 0.2% on average and 3% at most. Harder PAW files at 950 eV changed 115 defects' modes by 0.5% on average and 7% at most. Moving every atom changed three defects' by at most 0.2%. A mode near a band's edge can count as local in one cell and not in another, and one can be missed if it's weakly localised, above all in a gap, or if it lies mostly on a displaced neighbour. Under 1,000 cm⁻¹ HSE06's values, which come from its forces, are now and then rough. ", "definitions": "A local mode here lies outside the perfect crystal's phonon bands (over 1% above their top, or in a gap and 2.5% clear of them), and has at least 30% of its kinetic energy on the light atoms and their neighbours. The defect's other atoms may have modes of their own, which are given apart, and only where they were calculated and lie over 2% above the bands. The point group is that of the atoms within about 3 Å of the defect, to 0.05 Å. Modes that it makes degenerate are given as one, at their mean, since the cell's shape and its k-points can split them, and can lower the point group too. Wavenumbers are harmonic unless they're called anharmonic, and are for each element's commonest isotope. Whether a mode shows in infrared absorption or Raman scattering isn't calculated. A light atom's force constants and own wavenumbers are with every other atom held, along its three principal axes, and aren't lines of a spectrum. Its quartiles are those of the wavenumbers among which its kinetic energy along that axis is shared once all atoms move. Inside the host's bands these are rough, since they rest mostly on the perfect crystal's force constants, and are no sharp lines. A small v is a vacancy.", "structure_in_r²SCAN": {"shape": "One O lies on a 4-fold site of N, with 3 B at 1.54 to 1.55 Å. One H lies between the sites, with 1 B at 1.12 Å. Those two atoms are 3.34 Å apart.", "point_group": "C3v", "atoms_Å": {"O#1": "0.000 0.000 0.000", "H#2": "1.930 -1.932 1.931", "B#3": "1.287 -1.287 1.287", "B#4": "0.987 0.839 -0.839", "B#5": "-0.841 0.840 0.997", "B#6": "-0.841 -0.996 -0.840"}, "largest_force_left_eV/Å": 0.005}, "electrons_in_r²SCAN": {"net_spin_μB": 0, "least_gap_within_one_spin_at_the_k_point_eV": 4.86, "energies_of_other_net_spins_above_it_unrelaxed_eV": {"2 μB": 5.15}}, "top_of_the_host's_phonon_bands_in_r²SCAN": "1312 cm⁻¹, from the force constants of a perfect cell of 216 sites. Those lack the long-range field of the longest longitudinal optical waves, which may lie higher, or in a gap. Without that field a gap among the optical bands can also close, and a mode in it then isn't listed.", "local_modes": [{"r²SCAN_wavenumber_cm⁻¹": 3079, "degeneracy": 1, "lies": "135% above the host's phonon bands", "motion": "It mainly stretches B#3–H#2.", "shares_of_its_kinetic_energy": {"H#2": 0.94, "B#3": 0.05}, "moves_for_a_longest_of_1": {"H#2": "0.58 -0.58 0.58", "B#3": "-0.04 0.04 -0.04"}, "changes_of_bonds_with_those_moves": {"H#2–B#3": 1.07}, "direction_of_H#2's_move": "0° from a ⟨111⟩ direction", "isotopes_in_r²SCAN": [{"change": "D in place of H at H#2", "wavenumber_cm⁻¹": 2245, "shift_cm⁻¹": -834.2, "ratio_of_H's_to_D's": 1.372}, {"change": "¹⁰B in place of ¹¹B at B#3", "wavenumber_cm⁻¹": 3087, "shift_cm⁻¹": 8.2}], "anharmonic_in_r²SCAN": {"fundamental_cm⁻¹": 3015, "change_from_the_harmonic_%": -2.1, "first_overtone_cm⁻¹": 5966, "fundamental_with_D_cm⁻¹": 2211, "ratio_of_H's_to_D's": 1.364, "change_in_B#3–H#2_in_Å_and_energy_in_eV": ["-0.276 2.058", "-0.138 0.391", "0.000 0.000", "0.138 0.251", "0.276 0.834", "0.414 1.576"]}, "by_method_cm⁻¹": {"r²SCAN": 3079, "HSE06": 3113, "PBEsol": 2925, "RPBE": 2981}, "methods'_range_as_%_of_their_mean": 6.2}, {"r²SCAN_wavenumber_cm⁻¹": 1899, "degeneracy": 2, "split_in_this_cell_into_cm⁻¹": [1904, 1895], "lies": "45% above the host's phonon bands", "motion": "H#2 moves across its bond to B#3: a bend, or wag.", "shares_of_its_kinetic_energy": {"H#2": 0.94}, "isotopes_in_r²SCAN": [{"change": "D in place of H at H#2", "wavenumber_cm⁻¹": 1395, "shift_cm⁻¹": -504.8, "ratio_of_H's_to_D's": 1.362}], "by_method_cm⁻¹": {"r²SCAN": 1904, "HSE06": 1928, "PBEsol": 1858, "RPBE": 1875}, "methods'_range_as_%_of_their_mean": 3.7}], "light_atoms_in_r²SCAN": [{"atom": "H#2", "neighbours_Å": {"B#3": 1.116}, "principal_axes": [{"axis": "-0.58 0.58 -0.58", "force_constant_eV/Å²": 33.2, "own_wavenumber_cm⁻¹": 2992, "quartiles_cm⁻¹": [3080, 3080, 3080]}, {"axis": "0.78 0.17 -0.61", "force_constant_eV/Å²": 12.8, "own_wavenumber_cm⁻¹": 1859, "quartiles_cm⁻¹": [1900, 1900, 1900]}, {"axis": "0.26 0.80 0.54", "force_constant_eV/Å²": 12.7, "own_wavenumber_cm⁻¹": 1849, "quartiles_cm⁻¹": [1890, 1890, 1890]}], "harmonic_zero_point_energy_saved_by_D_meV": 119}, {"atom": "O#1", "neighbours_Å": {"B#4": 1.543, "B#6": 1.551, "B#5": 1.551}, "principal_axes": [{"axis": "0.81 0.44 -0.39", "force_constant_eV/Å²": 28.3, "own_wavenumber_cm⁻¹": 694, "quartiles_cm⁻¹": [580, 690, 780]}, {"axis": "-0.03 0.69 0.72", "force_constant_eV/Å²": 27.6, "own_wavenumber_cm⁻¹": 684, "quartiles_cm⁻¹": [550, 660, 770]}, {"axis": "-0.58 0.57 -0.57", "force_constant_eV/Å²": 21.0, "own_wavenumber_cm⁻¹": 597, "quartiles_cm⁻¹": [480, 580, 630]}]}], "bonds_by_method_Å": {"H#2–B#3": {"r²SCAN": 1.116, "HSE06": 1.116, "PBEsol": 1.139, "RPBE": 1.131}, "mean from O#1 to B#4, B#6 and B#5": {"r²SCAN": 1.548, "HSE06": 1.544, "PBEsol": 1.549, "RPBE": 1.552}}, "host_crystal": {"primitive_cell_Å": ["1.8049 -1.8049 0.0000", "-1.8049 0.0000 -1.8049", "1.8049 1.8049 0.0000"], "supercell_matrices": {"96 sites": [[2, -2, 0], [4, 3, 3], [-2, 1, 3]]}}, "run_times": ["r²SCAN relaxation, force constants and local modes, in VASP, in the small cell (97 atoms): 1,407 s on 16 vCPUs (AMD EPYC).", "HSE06 relaxation and displacements, in VASP, in the small cell (97 atoms): 675 s on 16 vCPUs (Intel Xeon).", "PBEsol relaxation and displacements, in VASP, in the small cell (97 atoms): 156 s on 16 vCPUs (AMD EPYC).", "RPBE relaxation and displacements, in VASP, in the small cell (97 atoms): 640 s on 16 vCPUs (AMD EPYC).", "r²SCAN single point at another spin, in VASP, in the small cell (97 atoms): 88 s on 16 vCPUs (Intel Xeon)."]}